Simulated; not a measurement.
{"material": "Pa-3 FeS₂(100) on Pm-3m K₃AuO(100)", "family": "junctions of semiconductors and insulators", "design": {"substrate": "K3AuO", "film": "FeS2", "fit": 1}, "method": "One abrupt interface between two stoichiometric slabs in vacuum, at 0 K, with the film strained to the substrate. Indices are on the axes of each space group's standard setting. Each crystal was relaxed beforehand in r²SCAN+rVV10 in VASP. The learned potential PET-MAD ranked its faces and endings, and with D3 chose the arrangement, and but for magnetic metals and some other magnets set the film's thinning and inner displacements and each slab's far face, which DFT holds as they are. r²SCAN+rVV10 in our DFT code (PAW, 480 eV, dipole correction) relaxed up to 6 Å on each side of the interface, and the same atoms of each slab alone, for up to three pairs of endings. The values are those of the pair with the highest work of separation less the cost of its two cuts, which is the potential's less what the bare slabs gain in DFT. Band edges are those of the unstrained bulk crystals in HSE06, plus any spin–orbit shift from r²SCAN in VASP, lined up by the atoms' potentials in each slab's middle, and followed to the interface along any field there.", "check_against_measurements": {"summary": "The valence offsets were compared with published measurements on 103 pairs, whatever face was measured, and the conduction offsets on 40, many of them derived from measured gaps. They were 0.91 and 0.93 eV off (root mean square). Half of the valence offsets were within 0.38 eV, but 19 missed by over 1 eV, and the worst by 3.9 eV. Sorted afterwards, those with a face that is said to be made neutral by a partly filled plane, or with a warning of a field, did no better than predicting no change, and those with a gap of over 6 eV were about 1.2 eV off. The work and the dipole are unchecked. About a fifth of the library was added after this comparison: most of its magnets, ordered alloys and semimetals, every crystal of over 24 atoms, and those with Pr, Nd or a noble gas.", "properties": {"valence offset": {"bar": "missed, with a mean error in a change of 0.92 eV, against a bar of 0.35 and 1.76 for predicting no change", "least_change_taken_as_resolved": "0.95 eV"}, "conduction offset": {"bar": "missed, with a mean error in a change of 0.70 eV, against a bar of 0.35 and 1.42 for predicting no change", "least_change_taken_as_resolved": "0.95 eV"}}}, "warnings": ["Nothing tests how far the two crystals would react in time, or whether this interface could be grown. Other faces, endings or oxygen contents can give very different values."], "caution": "Some of these results are doubtful; see the notes after them.", "substrate": {"formula": "K3AuO", "space_group": "Pm-3m", "lattice_lengths_A": [5.185, 5.185, 5.185], "face": "(100)", "cells_in_the_ending": 2, "outer_planes_before_relaxing": "KAu, K₄O₂ at 2.6 Å", "on_the_relaxed_bare_face": "each element's outermost atom lies at a depth of 0.0 Å for K, 0.1 Å for Au and 2.4 Å for O", "hse06_gap_eV": 1.41, "r2scan_rvv10_gap_without_spin_orbit_coupling_eV": 0.65, "spin_orbit_coupling_included": true, "bare_ionisation_energy_eV": 3.29, "bare_electron_affinity_eV": 1.89}, "film": {"formula": "FeS2", "space_group": "Pa-3", "lattice_lengths_A": [5.389, 5.389, 5.389], "face": "(100)", "cells_in_the_ending": 1, "outer_planes_before_relaxing": "S₂, Fe₂ at 0.6 Å, S₂ at 1.2 Å, S₂ at 2.7 Å", "on_the_relaxed_bare_face": "each element's outermost atom lies at a depth of 0.0 Å for S and 0.8 Å for Fe", "note": "The lattice lengths are the unstrained crystal's, and the bare levels the strained film's.", "hse06_gap_eV": 2.24, "r2scan_rvv10_gap_without_spin_orbit_coupling_eV": 0.92, "spin_orbit_coupling_included": false, "bare_ionisation_energy_eV": 6.4, "bare_electron_affinity_eV": 4.16}, "fit": "2 cells of FeS₂(100) on 2 of K₃AuO(100), with [010] along [001], in 53.8 Å² and 158 atoms; the film is strained by −3.8% and −3.8% in the plane and +0.9% along its normal", "values": {"valence_offset_eV": -1.47, "conduction_offset_eV": -0.64, "work_of_separation_J_per_m2": 0.5, "shortest_distance_across_A": 2.63, "interface_dipole_eV": 1.64, "alignment": "staggered (type II), with the lower conduction edge in FeS₂ and the higher valence edge in K₃AuO"}, "standard_errors": {"valence_offset_eV": 0.2, "conduction_offset_eV": 0.2, "interface_dipole_eV": 0.2}, "definitions": {"valence_offset_eV": "The film's valence edge less the substrate's.", "conduction_offset_eV": "The film's conduction edge less the substrate's.", "work_of_separation_J_per_m2": "The energy to part the interface into two relaxed slabs, with the film still strained.", "shortest_distance_across_A": "The shortest distance between an atom of the substrate and one of the film.", "interface_dipole_eV": "How far joining raises the film's levels against the substrate's, from where a common vacuum level puts them.", "standard_errors": "Rough allowances for tied endings, a field in a slab, charge in r²SCAN's bands or a semimetal's gap on the k-mesh. They aren't statistical, and leave out the method's own error."}, "search": ["the learned potential PET-MAD, with D3's dispersion, relaxed 32 placings, and has a work of separation of 0.60 J/m² for this one", "K₃AuO(100) is made neutral by a partly filled outer plane, and ends, before relaxing and in 2 cells of its face, in KAu, K₄O₂ at 2.6 Å", "FeS₂ ends, before relaxing and in one cell of its face, in S₂, Fe₂ at 0.6 Å, S₂ at 1.2 Å, S₂ at 2.7 Å"], "other_endings": [], "bonding": "shortest distance across 2.63 Å (Fe–Au, the film's atom first); contacts within 1.17 times their covalent radii and 0.7 Å of both atoms' shortest: Fe–Au 1.9 per nm² at 2.63 Å, Fe–K 1.9 per nm² at 2.88 Å, S–K 11.2 per nm² at 3.13–3.53 Å", "structure": {"cell_A": [[0.0, 5.185, 0.0], [-10.371, 0.0, 0.0], [0.0, 0.0, 64.0]], "symbols": "K Au K K O K K O K Au K Au K K O K K O K Au K Au K K O K K O K Au K Au K K O K K O K Au K Au K K O K K O K Au S S Fe Fe S S S S Fe Fe S S S S Fe Fe S S S S Fe Fe S S S S Fe Fe S S S S Fe Fe S S S S Fe Fe S S S S Fe Fe S S S S Fe Fe S S S S Fe Fe S S S S Fe Fe S S S S Fe Fe S S S S Fe Fe S S S S Fe Fe S S S S Fe Fe S S S S Fe Fe S S S S Fe Fe S S S S Fe Fe S S", "substrate_atoms": 50, "positions_from_the_learned_potential_A": [[-2.52, 2.6, 6.73], [-0.54, 0.0, 6.8], [-10.33, 2.59, 9.04], [-2.5, 0.0, 9.52], [-2.73, 2.6, 9.2], [-5.28, 2.59, 9.64], [-7.94, 0.0, 8.81], [-7.8, 2.59, 9.31], [-2.52, 2.59, 11.87], [-0.02, 0.0, 11.87], [-7.91, 2.59, 11.85], [-5.14, 0.0, 11.95], [0.0, 2.59, 14.45], [-2.59, 0.0, 14.45], [-2.59, 2.59, 14.45], [-5.19, 2.59, 14.45], [-7.78, 0.0, 14.45], [-7.78, 2.59, 14.45], [-2.59, 2.59, 17.05], [0.0, 0.0, 17.05], [-7.78, 2.59, 17.05], [-5.19, 0.0, 17.05], [0.0, 2.59, 19.64], [-2.59, 0.0, 19.64], [-2.59, 2.59, 19.64], [-5.19, 2.59, 19.64], [-7.78, 0.0, 19.64], [-7.78, 2.59, 19.64], [-2.59, 2.59, 22.23], [0.0, 0.0, 22.23], [-7.78, 2.59, 22.23], [-5.19, 0.0, 22.23], [0.0, 2.59, 24.83], [-2.59, 0.0, 24.83], [-2.59, 2.59, 24.83], [-5.19, 2.59, 24.83], [-7.78, 0.0, 24.83], [-7.78, 2.59, 24.83], [-2.79, 2.57, 27.49], [-10.29, 0.07, 27.32], [-7.64, 2.56, 27.38], [-5.21, 5.16, 27.32], [-0.09, 2.74, 29.61], [-2.56, 0.12, 30.84], [-2.57, 2.7, 30.03], [-5.07, 2.87, 30.5], [-7.59, 5.15, 29.71], [-7.88, 2.57, 29.97], [-8.26, 2.1, 32.32], [-5.52, 0.39, 32.49], [-1.74, 0.59, 57.26], [-9.52, 2.02, 57.27], [-7.57, 2.57, 56.48], [-10.16, 0.05, 56.48], [-8.15, 4.6, 56.02], [-0.37, 3.21, 56.03], [-0.33, 0.61, 54.54], [-8.11, 2.01, 54.54], [-10.09, 2.6, 53.89], [-7.5, 0.02, 53.89], [-9.49, 4.6, 53.25], [-1.71, 3.21, 53.26], [-1.71, 0.61, 51.82], [-9.49, 2.01, 51.82], [-7.5, 2.61, 51.18], [-10.09, 0.01, 51.18], [-8.1, 4.6, 50.55], [-0.32, 3.2, 50.55], [-0.32, 0.61, 49.11], [-8.1, 2.01, 49.1], [-10.09, 2.6, 48.47], [-7.49, 0.01, 48.47], [-9.49, 4.6, 47.83], [-1.71, 3.21, 47.83], [-1.71, 0.61, 46.39], [-9.49, 2.01, 46.39], [-7.5, 2.61, 45.75], [-10.09, 0.01, 45.75], [-8.1, 4.6, 45.11], [-0.32, 3.2, 45.11], [-0.32, 0.61, 43.67], [-8.1, 2.01, 43.67], [-10.09, 2.6, 43.03], [-7.49, 0.01, 43.03], [-9.49, 4.6, 42.39], [-1.71, 3.21, 42.39], [-1.71, 0.61, 40.95], [-9.49, 2.01, 40.95], [-7.5, 2.61, 40.31], [-10.09, 0.01, 40.31], [-8.1, 4.6, 39.67], [-0.32, 3.2, 39.68], [-0.32, 0.61, 38.24], [-8.1, 2.01, 38.25], [-10.09, 2.62, 37.6], [-7.49, 0.0, 37.61], [-9.48, 4.6, 36.98], [-1.7, 3.2, 36.95], [-1.68, 0.62, 35.47], [-9.44, 1.99, 35.5], [-7.43, 2.65, 35.05], [-10.03, 5.16, 35.03], [-8.1, 4.62, 34.27], [-0.3, 3.18, 34.22], [-6.92, 0.59, 57.26], [-4.33, 2.02, 57.27], [-2.38, 2.57, 56.48], [-4.98, 0.05, 56.48], [-2.96, 4.6, 56.02], [-5.55, 3.21, 56.03], [-5.52, 0.61, 54.54], [-2.92, 2.01, 54.54], [-4.9, 2.6, 53.89], [-2.31, 0.02, 53.89], [-4.3, 4.6, 53.25], [-6.9, 3.21, 53.26], [-6.89, 0.61, 51.82], [-4.3, 2.01, 51.82], [-2.31, 2.61, 51.18], [-4.9, 0.01, 51.18], [-2.91, 4.6, 50.55], [-5.5, 3.2, 50.55], [-5.5, 0.61, 49.11], [-2.91, 2.01, 49.1], [-4.9, 2.6, 48.47], [-2.31, 0.01, 48.47], [-4.3, 4.6, 47.83], [-6.89, 3.21, 47.83], [-6.89, 0.61, 46.39], [-4.3, 2.01, 46.39], [-2.31, 2.61, 45.75], [-4.9, 0.01, 45.75], [-2.91, 4.6, 45.11], [-5.5, 3.2, 45.11], [-5.5, 0.61, 43.67], [-2.91, 2.01, 43.67], [-4.9, 2.6, 43.03], [-2.31, 0.01, 43.03], [-4.3, 4.6, 42.39], [-6.89, 3.21, 42.39], [-6.89, 0.61, 40.95], [-4.3, 2.01, 40.95], [-2.31, 2.61, 40.31], [-4.9, 0.01, 40.31], [-2.91, 4.6, 39.67], [-5.5, 3.2, 39.68], [-5.49, 0.61, 38.23], [-2.91, 2.01, 38.24], [-4.9, 2.61, 37.6], [-2.31, 0.0, 37.6], [-4.29, 4.6, 36.94], [-6.88, 3.21, 36.99], [-6.84, 0.63, 35.49], [-4.26, 2.0, 35.47], [-2.25, 2.64, 35.0], [-4.86, 5.17, 34.94], [-2.88, 4.61, 34.2], [-5.5, 3.19, 34.24]], "relaxed_positions_A": [[-2.52, 2.6, 6.73], [-0.54, 0.0, 6.8], [-10.33, 2.59, 9.04], [-2.5, 0.0, 9.52], [-2.73, 2.6, 9.2], [-5.28, 2.59, 9.64], [-7.94, 0.0, 8.81], [-7.8, 2.59, 9.31], [-2.52, 2.59, 11.87], [-0.02, 0.0, 11.87], [-7.91, 2.59, 11.85], [-5.14, 0.0, 11.95], [0.0, 2.59, 14.45], [-2.59, 0.0, 14.45], [-2.59, 2.59, 14.45], [-5.19, 2.59, 14.45], [-7.78, 0.0, 14.45], [-7.78, 2.59, 14.45], [-2.59, 2.59, 17.05], [0.0, 0.0, 17.05], [-7.78, 2.59, 17.05], [-5.19, 0.0, 17.05], [0.0, 2.59, 19.64], [-2.59, 0.0, 19.64], [-2.59, 2.59, 19.64], [-5.19, 2.59, 19.64], [-7.78, 0.0, 19.64], [-7.78, 2.59, 19.64], [-2.59, 2.59, 22.23], [0.0, 0.0, 22.23], [-7.78, 2.59, 22.23], [-5.19, 0.0, 22.23], [0.0, 2.59, 24.83], [-2.59, 0.0, 24.83], [-2.59, 2.59, 24.83], [-5.19, 2.59, 24.83], [-7.78, 0.0, 24.83], [-7.78, 2.59, 24.83], [-2.81, 2.57, 27.48], [-10.27, 0.06, 27.3], [-7.62, 2.56, 27.36], [-5.2, 5.16, 27.3], [-0.09, 2.72, 29.53], [-2.55, 0.12, 30.83], [-2.55, 2.69, 30.02], [-5.04, 2.86, 30.46], [-7.57, 5.17, 29.68], [-7.88, 2.58, 29.93], [-8.12, 2.22, 32.27], [-5.51, 0.36, 32.42], [-1.74, 0.59, 57.29], [-9.52, 2.02, 57.29], [-7.57, 2.56, 56.51], [-10.17, 0.05, 56.51], [-8.15, 4.59, 56.05], [-0.37, 3.2, 56.05], [-0.33, 0.61, 54.56], [-8.11, 2.01, 54.56], [-10.09, 2.59, 53.92], [-7.5, 0.02, 53.92], [-9.49, 4.6, 53.28], [-1.72, 3.2, 53.28], [-1.71, 0.61, 51.85], [-9.49, 2.01, 51.85], [-7.5, 2.6, 51.21], [-10.09, 0.01, 51.21], [-8.1, 4.6, 50.57], [-0.32, 3.2, 50.57], [-0.32, 0.6, 49.13], [-8.1, 2.0, 49.13], [-10.09, 2.6, 48.49], [-7.5, 0.01, 48.49], [-9.49, 4.6, 47.85], [-1.71, 3.2, 47.86], [-1.71, 0.61, 46.41], [-9.49, 2.01, 46.41], [-7.5, 2.6, 45.77], [-10.09, 0.01, 45.77], [-8.1, 4.6, 45.14], [-0.32, 3.2, 45.14], [-0.32, 0.6, 43.69], [-8.1, 2.0, 43.69], [-10.09, 2.6, 43.06], [-7.5, 0.01, 43.06], [-9.49, 4.6, 42.42], [-1.71, 3.2, 42.42], [-1.71, 0.61, 40.98], [-9.49, 2.01, 40.98], [-7.5, 2.6, 40.34], [-10.09, 0.01, 40.34], [-8.1, 4.6, 39.7], [-0.32, 3.2, 39.7], [-0.33, 0.61, 38.27], [-8.1, 2.0, 38.27], [-10.09, 2.61, 37.62], [-7.5, 0.01, 37.62], [-9.48, 4.6, 37.0], [-1.71, 3.2, 36.98], [-1.7, 0.6, 35.52], [-9.46, 2.0, 35.54], [-7.44, 2.63, 35.04], [-10.05, 5.17, 35.03], [-8.14, 4.63, 34.28], [-0.33, 3.17, 34.23], [-6.93, 0.59, 57.29], [-4.33, 2.02, 57.29], [-2.39, 2.56, 56.51], [-4.98, 0.05, 56.51], [-2.97, 4.59, 56.05], [-5.56, 3.2, 56.05], [-5.52, 0.61, 54.56], [-2.93, 2.01, 54.56], [-4.91, 2.59, 53.92], [-2.31, 0.02, 53.92], [-4.31, 4.6, 53.28], [-6.9, 3.2, 53.28], [-6.9, 0.61, 51.85], [-4.31, 2.01, 51.85], [-2.32, 2.6, 51.21], [-4.91, 0.01, 51.21], [-2.92, 4.6, 50.57], [-5.51, 3.2, 50.57], [-5.51, 0.6, 49.13], [-2.92, 2.0, 49.13], [-4.91, 2.6, 48.49], [-2.31, 0.01, 48.49], [-4.31, 4.6, 47.85], [-6.9, 3.2, 47.86], [-6.9, 0.61, 46.41], [-4.31, 2.01, 46.41], [-2.32, 2.6, 45.77], [-4.91, 0.01, 45.77], [-2.92, 4.6, 45.14], [-5.51, 3.2, 45.14], [-5.51, 0.6, 43.69], [-2.92, 2.0, 43.69], [-4.91, 2.6, 43.06], [-2.31, 0.01, 43.06], [-4.31, 4.6, 42.42], [-6.9, 3.2, 42.42], [-6.9, 0.61, 40.98], [-4.31, 2.01, 40.98], [-2.32, 2.6, 40.34], [-4.91, 0.01, 40.34], [-2.92, 4.6, 39.7], [-5.51, 3.2, 39.7], [-5.5, 0.61, 38.26], [-2.91, 2.0, 38.26], [-4.9, 2.6, 37.62], [-2.32, 0.0, 37.62], [-4.3, 4.6, 36.97], [-6.88, 3.21, 37.01], [-6.85, 0.62, 35.52], [-4.28, 2.01, 35.5], [-2.27, 2.62, 35.0], [-4.87, 5.18, 34.94], [-2.9, 4.62, 34.21], [-5.51, 3.2, 34.25]], "largest_force_eV_per_A": 0.027}, "notes_on_the_results": {"warnings": ["The slab of K₃AuO carries a field, by which its levels are put 0.12 eV higher at the interface than in its middle. The values are less sure for that.", "K₃AuO's bare levels, and so the dipole, are those of its partly filled plane, and may be far from a real surface's. So may the line-up, where the crystals hardly bond.", "In r²SCAN's narrower gaps the two crystals' bands overlap, so charge that passes between them may make the offsets too small."]}, "run_times": ["structure search with the learned potential PET-MAD and D3 (158 atoms): 331 s on 16 vCPUs (AMD EPYC).", "r²SCAN+rVV10 potentials and edges of a bulk crystal in our DFT code, 2 runs (5 to 12 atoms): 5 to 13 s each on 16 vCPUs (AMD EPYC).", "HSE06 band edges of a bulk crystal in our DFT code, 2 runs (5 to 12 atoms): 5 to 9 s each on 16 vCPUs (AMD EPYC).", "r²SCAN+rVV10 relaxation of a slab in our DFT code, 3 runs (50 to 158 atoms): 131 to 1,036 s each on 16 vCPUs (Intel Xeon).", "r²SCAN+rVV10 single point of a slab in our DFT code, 3 runs (50 to 158 atoms): 23 to 363 s each on 16 vCPUs (AMD EPYC, Intel Xeon)."]}